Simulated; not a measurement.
{"formula": "WNi2Rh", "space_group": "Pnma", "property": "Bader charges", "method": {"name": "r²SCAN, with Bader's analysis of the density", "program": "our DFT code", "known_error": "In our tests on over 100 crystals, our DFT code's and VASP's mean charges of an element differed by 0.01 e in the median, and by about 0.3 e at most, in perchlorates, where our DFT code's match a calculation with all the electrons."}, "notes": ["A Bader charge is not an oxidation state: in a salt it's usually smaller, and in an alloy it also counts how the atoms share the space.", "Our own script averages the atoms' charges, and gives any maximum of the density on a bond between two like atoms of a non-metal or metalloid to those atoms.", "Electrons between the atoms, as in an electride, count as an atom's unless the density has a maximum there.", "The values leave out spin–orbit coupling."], "values": {"mean_charges_e": {"W": 0.97, "Ni": -0.19, "Rh": -0.59}, "mean_basin_volumes_Å3": {"W": 13.3, "Ni": 10.8, "Rh": 14.9}}, "structure": {"cell": {"a": 9.139, "b": 4.222, "c": 5.173}, "sites": [["W", "4c", 0.0774, 0.25, 0.2462], ["Ni", "4c", 0.0811, 0.25, 0.7582], ["Ni", "4c", 0.3367, 0.25, 0.4972], ["Rh", "4c", 0.331, 0.25, 0.9998]], "relaxed_in": "r²SCAN", "starting_structure": "a guess, made by putting other elements into another crystal's structure, and relaxing or resizing it with learned potentials"}, "ground_state": {"method": "r²SCAN", "program": "our DFT code", "energy_above_hull_meV_per_atom": 0, "magnetic_order": "none"}, "run_times": {"this_property": ["Our DFT code, r²SCAN single point with Bader charges (16 atoms, 448 k-points): 28 s on 16 vCPUs (AMD EPYC)."]}}